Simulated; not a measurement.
{"property": "local vibrational modes of a defect", "host": "hexagonal La₂O₃", "formula": "La2O3", "defect": "Al on a site of La paired with a vacancy of O", "symbol": "Al_La–v_O", "charge": "+1", "space_group_of_the_host": "P-3m1", "series": ["Local modes of Al on a site of La paired with another defect, in hexagonal La₂O₃", "Local modes of Al_La–v_O in hexagonal La₂O₃, by charge", "Local modes of Al_La–v_O(+1) across hosts"], "method": "Every value is calculated by DFT, and not measured, in the plane-wave PAW program VASP 6.6.1, and is in the meta-GGA r²SCAN unless it's under another method's name. The cell has 70 sites, on the lattice of r²SCAN in our DFT code, with one mean-value k-point, a cutoff of 500 eV and the PAW files Al, La_GW and O_GW_new. Its charge has a uniform background, and its forces no correction for that. Each run began with a rough one in PBEsol, from neutral atoms, whose mismatch in charge can set off a BRMIX warning there. The form and spin that it starts from were the lowest at this charge in HSE06, in a search of many sites, shapes and spins in our DFT code, on an earlier build, in which this charge is stable for some Fermi levels. That leaves out states whose carrier spreads into the host's bands. Such a search misses a lower form in about 4% of cases. r²SCAN relaxed that start, and moved the light atom (Al#1) by ±0.02 Å along three axes. The other force constants began as the perfect supercell's in r²SCAN, with guessed springs for new bonds. Those that a local mode needs were then calculated, by further moves along it, until at least 95% of it lay along calculated moves. That analysis is by our own code. To compare methods, the screened hybrid HSE06 and the GGAs PBEsol and RPBE were each set to relax the defect in that cell, and to move it there along the highest of those modes, up to three (only the highest of a degenerate set), allowing for a small change in their shape. All keep that one lattice. Each method's own would change its values. There is no dispersion term, spin–orbit coupling, temperature or zero-point expansion of the lattice.", "lab_check": "For modes of heavier atoms, r²SCAN passed a check against 45 measured lines in semiconductors, with none in an oxide. It found no mode for one. Its harmonic values of the rest were 2.0% off on average and 9% at worst, and its changes between defects in one host were 8% off, with the right sign in 269 of the 270 that were over 3%. HSE06 was about 2% off, and PBEsol and RPBE 3 to 4% too low. Over both H and heavier atoms, 45 isotope shifts were 4.6% off. Most of the measured lines were read in abstracts, reviews and tables, and no mode in a gap of the host's bands was among them.", "known_error": "In 95 defects in oxides, nitrides and other crystals with wide gaps, a cell of about twice this size changed local modes by 0.5% on average and 2.6% at most, but for one that relaxed otherwise. A 2×2×2 k-mesh changed those of about 120 defects by 0.2% on average and 3% at most. Harder PAW files at 950 eV changed 115 defects' modes by 0.5% on average and 7% at most. Moving every atom changed three defects' by at most 0.2%. A mode near a band's edge can count as local in one cell and not in another, and one can be missed if it's weakly localised, above all in a gap, or if it lies mostly on a displaced neighbour. Under 1,000 cm⁻¹ HSE06's values, which come from its forces, are now and then rough. ", "definitions": "A local mode here lies outside the perfect crystal's phonon bands (over 1% above their top, or in a gap and 2.5% clear of them), and has at least 30% of its kinetic energy on the light atoms and their neighbours. The defect's other atoms may have modes of their own, which are given apart, and only where they were calculated and lie over 2% above the bands. The point group is that of the atoms within about 3 Å of the defect, to 0.05 Å. Modes that it makes degenerate are given as one, at their mean, since the cell's shape and its k-points can split them, and can lower the point group too. Wavenumbers are harmonic unless they're called anharmonic, and are for each element's commonest isotope. Whether a mode shows in infrared absorption or Raman scattering isn't calculated. A light atom's force constants and own wavenumbers are with every other atom held, along its three principal axes, and aren't lines of a spectrum. Its quartiles are those of the wavenumbers among which its kinetic energy along that axis is shared once all atoms move. Inside the host's bands these are rough, since they rest mostly on the perfect crystal's force constants, and are no sharp lines. A small v is a vacancy.", "structure_in_r²SCAN": {"shape": "One Al lies 0.79 Å from a 7-fold site of La, with 4 O at 1.80 to 1.81 Å. A 6-fold site of O is empty, 3.20 Å from the Al.", "point_group": "C1, but within 0.15 Å of Cs", "atoms_Å": {"Al#1": "0.000 0.000 0.000", "O#2": "1.548 0.859 0.310", "O#3": "-0.023 -1.790 0.198", "O#4": "-1.530 0.916 0.251", "O#5": "0.003 0.029 -1.810"}, "largest_force_left_eV/Å": 0.007}, "electrons_in_r²SCAN": {"net_spin_μB": 1, "least_gap_within_one_spin_at_the_k_point_eV": 1.49, "energies_of_other_net_spins_above_it_unrelaxed_eV": {"3 μB": 4.29}}, "top_of_the_host's_phonon_bands_in_r²SCAN": "552 cm⁻¹, from the force constants of a perfect cell of 120 sites. Those lack the long-range field of the longest longitudinal optical waves, which may lie higher, or in a gap. Without that field a gap among the optical bands can also close, and a mode in it then isn't listed.", "local_modes": [{"r²SCAN_wavenumber_cm⁻¹": 668, "degeneracy": 1, "lies": "21% above the host's phonon bands", "shares_of_its_kinetic_energy": {"Al#1": 0.43, "O#2": 0.34, "O#3": 0.17}, "moves_for_a_longest_of_1": {"Al#1": "-0.56 -0.66 -0.07", "O#2": "0.83 0.52 0.21", "O#3": "0.07 0.70 -0.12", "O#4": "0.12 0.02 -0.01", "O#5": "0.02 0.03 0.03"}, "changes_of_bonds_with_those_moves": {"Al#1–O#2": 1.8, "Al#1–O#4": -0.22, "Al#1–O#3": -1.36}, "direction_of_Al#1's_move": "85° from the c axis", "by_method_cm⁻¹": {"r²SCAN": 668, "HSE06": 668, "PBEsol": 642, "RPBE": 646}, "methods'_range_as_%_of_their_mean": 3.9}, {"r²SCAN_wavenumber_cm⁻¹": 665, "degeneracy": 1, "lies": "20% above the host's phonon bands", "motion": "It mainly stretches O#4–Al#1.", "shares_of_its_kinetic_energy": {"Al#1": 0.42, "O#4": 0.39, "O#3": 0.1, "O#2": 0.03}, "moves_for_a_longest_of_1": {"Al#1": "0.61 -0.51 0.02", "O#2": "-0.25 -0.07 -0.05", "O#3": "-0.05 0.50 -0.08", "O#4": "-0.83 0.52 0.19", "O#5": "-0.02 0.02 -0.11"}, "changes_of_bonds_with_those_moves": {"Al#1–O#2": -0.55, "Al#1–O#4": 1.78, "Al#1–O#3": -1.01, "Al#1–O#5": 0.14}, "direction_of_Al#1's_move": "89° from the c axis", "isotopes_in_r²SCAN": [{"change": "¹⁸O in place of ¹⁶O at O#4", "wavenumber_cm⁻¹": 645, "shift_cm⁻¹": -19.3}], "by_method_cm⁻¹": {"r²SCAN": 665, "HSE06": 663, "PBEsol": 638, "RPBE": 644}, "methods'_range_as_%_of_their_mean": 4.1}, {"r²SCAN_wavenumber_cm⁻¹": 657, "degeneracy": 1, "lies": "19% above the host's phonon bands", "motion": "It's mostly a motion of other atoms, with under a tenth of its kinetic energy on Al#1.", "shares_of_its_kinetic_energy": {"O#5": 0.44, "O#3": 0.21, "O#2": 0.17, "O#4": 0.11, "Al#1": 0.05}, "moves_for_a_longest_of_1": {"Al#1": "-0.06 0.06 0.26", "O#2": "0.52 0.31 0.15", "O#3": "-0.01 -0.68 0.14", "O#4": "-0.42 0.27 0.12", "O#5": "0.02 0.04 -1.00"}, "changes_of_bonds_with_those_moves": {"Al#1–O#2": 0.6, "Al#1–O#4": 0.39, "Al#1–O#3": 0.72, "Al#1–O#5": 1.26}, "isotopes_in_r²SCAN": [{"change": "¹⁸O in place of ¹⁶O at O#5", "wavenumber_cm⁻¹": 644, "shift_cm⁻¹": -13.7}], "by_method_cm⁻¹": {"r²SCAN": 657, "HSE06": 660, "PBEsol": 628, "RPBE": 637}, "methods'_range_as_%_of_their_mean": 4.9}, {"r²SCAN_wavenumber_cm⁻¹": 608, "degeneracy": 1, "lies": "10% above the host's phonon bands", "motion": "It mainly stretches O#5–Al#1.", "shares_of_its_kinetic_energy": {"Al#1": 0.29, "O#5": 0.18, "O#3": 0.15, "O#4": 0.12, "O#2": 0.09}, "moves_for_a_longest_of_1": {"Al#1": "-0.06 -0.10 0.96", "O#2": "-0.57 -0.33 -0.28", "O#3": "0.03 0.85 -0.29", "O#4": "0.66 -0.37 -0.30", "O#5": "0.02 0.05 -1.00"}, "changes_of_bonds_with_those_moves": {"Al#1–O#2": -0.76, "Al#1–O#4": -0.92, "Al#1–O#3": -1.09, "Al#1–O#5": 1.96}, "direction_of_Al#1's_move": "7° from the c axis"}], "light_atoms_in_r²SCAN": [{"atom": "Al#1", "neighbours_Å": {"O#2": 1.797, "O#4": 1.801, "O#3": 1.801, "O#5": 1.81}, "principal_axes": [{"axis": "0.75 0.65 0.11", "force_constant_eV/Å²": 24.9, "own_wavenumber_cm⁻¹": 501, "quartiles_cm⁻¹": [280, 420, 670]}, {"axis": "0.66 -0.75 -0.03", "force_constant_eV/Å²": 24.7, "own_wavenumber_cm⁻¹": 499, "quartiles_cm⁻¹": [280, 420, 660]}, {"axis": "0.06 0.09 -0.99", "force_constant_eV/Å²": 19.9, "own_wavenumber_cm⁻¹": 448, "quartiles_cm⁻¹": [310, 420, 610]}]}], "bonds_by_method_Å": {"mean from Al#1 to O#2, O#4, O#3 and O#5": {"r²SCAN": 1.802, "HSE06": 1.802, "PBEsol": 1.815, "RPBE": 1.817}}, "host_crystal": {"primitive_cell_Å": ["3.9352 0.0000 0.0000", "-1.9676 3.4080 0.0000", "0.0000 0.0000 6.1270"], "supercell_matrices": {"70 sites": [[2, -1, 0], [-1, -3, -1], [1, 3, -1]]}}, "run_times": ["r²SCAN relaxation, force constants and local modes, in VASP, in the small cell (69 atoms): 9,581 s on 16 vCPUs (Intel Xeon).", "HSE06 relaxation and displacements, in VASP, in the small cell (69 atoms): 12,062 s on 32 vCPUs (Intel Xeon).", "PBEsol relaxation and displacements, in VASP, in the small cell (69 atoms): 3,258 s on 16 vCPUs (AMD EPYC).", "RPBE relaxation and displacements, in VASP, in the small cell (69 atoms): 2,846 s on 16 vCPUs (Intel Xeon).", "r²SCAN single point at another spin, in VASP, in the small cell (69 atoms): 495 s on 16 vCPUs (AMD EPYC)."]}